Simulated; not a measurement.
{"property": "nucleation of a metal on a surface: a small cluster, flat against heaped", "metal": "In", "atoms": 5, "substrate": "hydroxylated α-Al₂O₃(0001), with 15.3 bridging OH per nm²", "series": ["In clusters on hydroxylated α-Al₂O₃(0001), with 15.3 bridging OH per nm², by the number of atoms", "Clusters of 5 atoms on hydroxylated α-Al₂O₃(0001), with 15.3 bridging OH per nm², by the metal", "Clusters of 5 In atoms, by the substrate"], "slab": "The slab was cut from the bulk crystal, with 4 Al–O₃–Al layers, of which the lowest is held. Each outer Al was replaced by three H. Its back is bare and relaxed. Its cell has 154 atoms.", "method": "Plane-wave PAW DFT, with a dipole correction, a 2×2 k-mesh and 0.03 eV of Gaussian smearing, from which the energies are extrapolated to none. r²SCAN+rVV10 (cutoff 570 eV) chose the structures. PBEsol (510 eV) and rev-vdW-DF2 (510 eV) relaxed those again wherever they give a value, with no wider search. All are on r²SCAN+rVV10's lattice. In the DFT code each final energy had a search for lower electronic states with collinear spins, which doesn't try every magnetic order. There is no spin–orbit, zero-point or thermal term, and no vibrations were calculated. The free atom is in each method's lowest state, which needn't be the real atom's.", "search": "The learned potentials PET-MAD-S v1.6.0 and PET-OMat-S v1.0.0 (with D3) and a third one relaxed 470 random, grown and altered starts, and any that split or came within 4.3 Å of its periodic image was dropped. r²SCAN+rVV10 at 450 eV on a 1×1 k-mesh shifted off Γ began to relax 22 of their low structures, and went on with 8, of which 4 had the full settings. A potential also chose some of the relaxations' steps, but every structure here ends on DFT's own forces (at most 0.06 eV/Å, or 0.08 in the other relaxed methods).", "definitions": "A cluster is heaped if an atom sits on top of others, or stands over 1.2 Å above one and clearly further from the slab, so an upright one counts. Any other is called flat, and can be tilted, puckered or even three-dimensional. Either may be a saddle. One under which a bond of the slab has parted counts apart, as reacted. Reactions, alloying and defects weren't searched for. But for their difference, the energies are of the lower of flat and heaped, and a positive binding is a gain.", "known_errors": "This method missed our own marks against measurements. In r²SCAN+rVV10, dimers' binding on metals had a median error of 47% (0.09 eV; always guessing the measured median gives 34%), too strong in 6 of 14, with the right sign in 10 of 11 changes over 0.1 eV. Lone atoms' binding, nearly all on metals, had a median error of 26% (0.53 eV; always guessing the measured median gives 15%), too strong in 21 of 26, with the right sign in 48 of 62 changes over 0.1 eV. Whether the flat cluster of six is the lower gave the observed wetting in 50 of 59 pairs, and wrongly said 'wets' in 9 and 'does not wet' in 0, while guessing that metals alone are wetted gets 50. No nitride, silica or passivated face was among these. A search of twice the effort from another seed, on 25 random pairs of this sort, ended over 0.1 eV lower for 8 of 129 structures and as much higher for 1 (by at most 1.2 eV, or 11% of that one's binding against free atoms). It found 6 forms that the first hadn't, and missed 3. With a denser mesh (and a metal one layer thicker) or a wider sheet, the binding per atom of 12 clusters of four against free atoms moved by at most 0.09 eV (2%). Heaped less flat moved by at most 0.11 eV (10% of its mean size), but for one case whose new search missed the lowest heap, by 2.0 eV.", "note": "Its flat form's atoms differ in height by 0.8 Å, so that form isn't a level layer.", "energies_eV": {"heaped less flat, for the whole cluster (positive if flat is lower)": {"r²SCAN+rVV10": -0.14, "PBEsol": -0.23, "rev-vdW-DF2": -0.05}, "binding per atom, against lone adatoms": {"r²SCAN+rVV10": 0.76, "PBEsol": 0.9, "rev-vdW-DF2": 0.74}, "binding of the last atom, against a lone adatom": {"r²SCAN+rVV10": 0.92, "PBEsol": 1.13, "rev-vdW-DF2": 0.81}, "binding per atom, against free atoms": {"r²SCAN+rVV10": 1.75, "PBEsol": 1.77, "rev-vdW-DF2": 1.62}, "binding against two clusters, of 3 and 2 atoms": {"r²SCAN+rVV10": 1.67, "PBEsol": 2.02, "rev-vdW-DF2": 1.63}}, "agreement_on_the_sign": {"heaped less flat, for the whole cluster (positive if flat is lower)": "too close to tell, as a value is within 0.05 eV of zero", "binding per atom, against lone adatoms": "all 3 methods agree"}, "structures_in_r²SCAN+rVV10": {"surface_cell_ang": [[12.58, 0.0], [-6.29, 10.89]], "flat": {"shape": "planar", "raised_atoms": 0, "distances_between_neighbours_ang": [2.85, 2.86, 2.94, 2.95, 2.99, 3.64], "each_atom's_nearest_in_the_slab_ang": ["H 2.66, H 3.04", "O 2.59, H 2.83, H 2.88, H 2.89", "H 2.50", "H 2.84, O 3.00, H 3.10", "O 2.46, H 2.80"], "heights_over_the_clean_slab's_highest_atom_but_H_ang": [3.27, 2.59, 3.23, 2.95, 2.43], "largest_move_of_a_slab_atom_but_H_ang": 0.05, "bader_charge_e": 0.23, "atoms'_Hirshfeld_moments_muB": [0.3, 0.1, 0.3, 0.2, 0.0], "moment_of_the_cell_muB": 1.0, "highest_filled_and_lowest_empty_level_on_the_mesh_from_the_vacuum_eV": [-4.15, -3.5], "binding_within_the_cluster_lifted_off_and_frozen_eV": 6.61, "binding_of_that_frozen_cluster_to_the_slab_eV": 2.01, "distance_to_its_periodic_image_ang": 6.4, "atoms_from_its_middle_ang": ["In -1.86 2.07 0.37", "In -2.26 -0.77 -0.30", "In 0.52 -0.68 0.34", "In 1.06 2.11 0.05", "In 2.55 -2.73 -0.46"], "nearest_slab_atoms_ang": ["O 2.48 -2.23 -2.87", "H 1.13 -0.44 -2.08", "O -2.02 -0.68 -2.88", "H -0.83 2.19 -2.07", "H 3.23 -1.60 -2.93", "H -4.50 -0.83 -2.03", "H -3.49 1.16 -2.03", "H -1.28 -0.04 -2.92", "H 4.57 -4.11 -2.05", "H -0.04 -2.37 -2.03", "O 1.54 2.41 -2.89", "H 2.18 -5.24 -2.10", "H 0.15 4.21 -2.04", "H 2.28 3.04 -2.86", "O 1.74 -4.89 -2.89", "H -2.40 -3.61 -2.07", "O 0.81 -0.22 -2.97"]}, "heaped": {"shape": "three-dimensional", "raised_atoms": 1, "distances_between_neighbours_ang": [2.86, 2.9, 2.95, 3.02, 3.08, 3.11, 3.23], "each_atom's_nearest_in_the_slab_ang": ["O 2.68, H 2.81, H 2.99, H 3.02", "O 2.73, H 2.88, H 2.94", "H 2.72", "O 2.40, H 2.75", "H 4.57"], "heights_over_the_clean_slab's_highest_atom_but_H_ang": [2.57, 2.72, 3.57, 2.38, 4.98], "largest_move_of_a_slab_atom_but_H_ang": 0.16, "bader_charge_e": 0.15, "atoms'_Hirshfeld_moments_muB": [-0.1, 0.0, 0.4, 0.1, 0.3], "moment_of_the_cell_muB": 1.0, "highest_filled_and_lowest_empty_level_on_the_mesh_from_the_vacuum_eV": [-3.98, -3.05], "binding_within_the_cluster_lifted_off_and_frozen_eV": 6.9, "binding_of_that_frozen_cluster_to_the_slab_eV": 1.86, "distance_to_its_periodic_image_ang": 8.7, "atoms_from_its_middle_ang": ["In -1.51 1.35 -0.67", "In -1.61 -1.66 -0.53", "In 1.17 -1.72 0.33", "In 1.57 0.95 -0.86", "In 0.39 1.07 1.74"], "nearest_slab_atoms_ang": ["O 1.80 1.21 -3.24", "O -0.77 0.88 -3.21", "H 1.20 -1.62 -2.39", "O -1.80 -1.96 -3.23", "H 2.55 1.84 -3.27", "H -3.25 -0.06 -2.36", "H -0.93 -1.54 -3.32", "H 0.26 3.03 -2.39", "H -0.38 0.00 -3.12", "H 3.83 -0.68 -2.38", "O -2.72 2.75 -3.27", "H -4.23 -2.09 -2.37", "H -1.98 3.38 -3.25", "H 0.28 -3.71 -2.38"]}}, "lone_adatom": {"binding_against_the_free_atom_eV": {"r²SCAN+rVV10": 0.99, "PBEsol": 0.87, "rev-vdW-DF2": 0.88}, "in_r²SCAN+rVV10": {"each_atom's_nearest_in_the_slab_ang": ["O 2.40, H 2.68"], "heights_over_the_clean_slab's_highest_atom_but_H_ang": [2.33], "largest_move_of_a_slab_atom_but_H_ang": 0.06, "bader_charge_e": 0.11, "atoms'_Hirshfeld_moments_muB": [0.6], "moment_of_the_cell_muB": 1.0, "highest_filled_and_lowest_empty_level_on_the_mesh_from_the_vacuum_eV": [-3.01, -2.09]}}, "free_atom's_unpaired_electrons": {"r²SCAN+rVV10": 1.0, "PBEsol": 1.0, "rev-vdW-DF2": 1.0, "HSE06+D3(BJ)": 1.0}, "clean_slab_in_r²SCAN+rVV10": {"band_edges_from_the_vacuum_on_a_3x3_mesh_through_Gamma_eV": [-5.57, -0.57]}, "other_runs": "Those of the lone adatom, the clean slab and the other references are in this pair's record of two atoms, and each smaller cluster's in its own.", "run_times": ["relaxations with a learned potential, and not DFT, 5 runs (159 atoms): 1 to 15 s each on one shared H100.", "search for a cluster's structures on the learned potential PET-MAD-S v1.6.0 (159 atoms): 869 s on 8 vCPUs (Intel Xeon).", "search for a cluster's structures on the learned potential PET-OMat-S v1.0.0 (159 atoms): 943 s on 8 vCPUs (Intel Xeon).", "r²SCAN+rVV10 points of a first look at a cluster, in the DFT code, 10 runs (159 atoms): 119 to 292 s each on 8 vCPUs (AMD EPYC, AMD EPYC 9755, Intel Xeon).", "r²SCAN+rVV10 points of a first look at a cluster (first steps chosen on PET-MAD-S v1.6.0, corrected to them), in the DFT code, 7 runs (159 atoms): 169 to 265 s each on 8 vCPUs (AMD EPYC 9755, Intel Xeon).", "r²SCAN+rVV10 points of a first look at a cluster (first steps chosen on PET-OMat-S v1.0.0, corrected to them), in the DFT code, 5 runs (159 atoms): 164 to 286 s each on 8 vCPUs (AMD EPYC, AMD EPYC 9755, Intel Xeon).", "r²SCAN+rVV10 points that relax a cluster (first steps chosen on PET-MAD-S v1.6.0, corrected to them), in the DFT code, 2 runs (159 atoms): 191 to 208 s each on 8 vCPUs (AMD EPYC).", "r²SCAN+rVV10 points that relax a cluster, in the DFT code, 6 runs (159 atoms): 66 to 281 s each on 8 vCPUs (AMD EPYC, Intel Xeon).", "r²SCAN+rVV10 points that relax a cluster, with the search for lower states (first steps chosen on PET-MAD-S v1.6.0, corrected to them), in the DFT code, 2 runs (159 atoms): 419 to 922 s each on 16 vCPUs (AMD EPYC, Intel Xeon).", "r²SCAN+rVV10 points that relax a cluster, with the search for lower states, in the DFT code, 2 runs (159 atoms): 699 to 875 s each on 16 vCPUs (AMD EPYC, Intel Xeon).", "PBEsol points that relax a cluster, with the search for lower states, in the DFT code (159 atoms): 1,034 s on 16 vCPUs (Intel Xeon).", "rev-vdW-DF2 points that relax a cluster, with the search for lower states, in the DFT code (159 atoms): 392 s on 16 vCPUs (AMD EPYC).", "r²SCAN+rVV10 single points of a cluster lifted off its slab, with the search for lower states, in the DFT code, 2 runs (5 atoms): 184 to 227 s each on 8 vCPUs (AMD EPYC, Intel Xeon).", "PBEsol points that relax a cluster, with the search for lower states (first steps chosen on PET-MAD-S v1.6.0, corrected to them), in the DFT code (159 atoms): 592 s on 16 vCPUs (Intel Xeon).", "rev-vdW-DF2 points that relax a cluster, with the search for lower states (first steps chosen on PET-MAD-S v1.6.0, corrected to them), in the DFT code (159 atoms): 561 s on 16 vCPUs (Intel Xeon)."]}